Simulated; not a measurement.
{"material": "P4/nmm SnO(001) on Fm-3m PbTe(110)", "family": "junctions of semiconductors and insulators", "design": {"substrate": "PbTe", "film": "SnO", "fit": 1}, "method": "One abrupt interface between two stoichiometric slabs in vacuum, at 0 K, with the film strained to the substrate. Indices are on the axes of each space group's standard setting. Each crystal was relaxed beforehand in r²SCAN+rVV10 in VASP. The learned potential PET-MAD ranked its faces and endings, and with D3 chose the arrangement, and but for magnetic metals and some other magnets set the film's thinning and inner displacements and each slab's far face, which DFT holds as they are. r²SCAN+rVV10 in our DFT code (PAW, 480 eV, dipole correction) relaxed up to 6 Å on each side of the interface, and the same atoms of each slab alone, for up to three pairs of endings. The values are those of the pair with the highest work of separation less the cost of its two cuts, which is the potential's less what the bare slabs gain in DFT. Band edges are those of the unstrained bulk crystals in HSE06, plus any spin–orbit shift, lined up by the atoms' potentials in each slab's middle, and followed to the interface along any field there. The spin–orbit shifts of PbTe and SnO are HSE06's own, on that build. They're how far the whole zone's edges move, against the mean potential, when the coupling is turned on. A bare slab's levels follow its field only until a band edge reaches the Fermi level, but the dipole follows it all the way, as the joined cell's levels do.", "check_against_measurements": {"summary": "The valence offsets were compared with published measurements on 103 pairs, whatever face was measured, and the conduction offsets on 40, many of them derived from measured gaps. They were 0.91 and 0.93 eV off (root mean square). Half of the valence offsets were within 0.38 eV, but 19 missed by over 1 eV, and the worst by 3.9 eV. Sorted afterwards, those with a face that is said to be made neutral by a partly filled plane, or with a warning of a field, did no better than predicting no change, and those with a gap of over 6 eV were about 1.2 eV off. The work and the dipole are unchecked. About a fifth of the library was added after this comparison: most of its magnets, ordered alloys and semimetals, every crystal of over 24 atoms, and those with Pr, Nd or a noble gas.", "properties": {"valence offset": {"bar": "missed, with a mean error in a change of 0.92 eV, against a bar of 0.35 and 1.76 for predicting no change", "least_change_taken_as_resolved": "0.95 eV"}, "conduction offset": {"bar": "missed, with a mean error in a change of 0.70 eV, against a bar of 0.35 and 1.42 for predicting no change", "least_change_taken_as_resolved": "0.95 eV"}}}, "known_limit": "Our DFT code often warns that a k-mesh, which is shifted off Γ, lacks the crystal's symmetry. For 107 bulk crystals with that warning, the HSE06 gaps were within 0.1 eV of VASP's. Its effect on the slabs is untested.", "warnings": ["Nothing tests how far the two crystals would react in time, or whether this interface could be grown. Other faces, endings or oxygen contents can give very different values."], "caution": "Some of these results are doubtful; see the notes after them.", "substrate": {"formula": "PbTe", "space_group": "Fm-3m", "lattice_lengths_A": [6.508, 6.508, 6.508], "face": "(110)", "cells_in_the_ending": 1, "outer_planes_before_relaxing": "PbTe, PbTe at 2.3 Å", "on_the_relaxed_bare_face": "each element's outermost atom lies at a depth of 0.0 Å for Te and 0.2 Å for Pb", "hse06_gap_eV": 0.2, "r2scan_rvv10_gap_without_spin_orbit_coupling_eV": 1.03, "spin_orbit_coupling_included": true, "bare_ionisation_energy_eV": 4.74, "bare_electron_affinity_eV": 4.54}, "film": {"formula": "SnO", "space_group": "P4/nmm", "lattice_lengths_A": [3.797, 3.797, 4.771], "face": "(001)", "cells_in_the_ending": 1, "outer_planes_before_relaxing": "Sn, O₂ at 1.2 Å, Sn at 2.3 Å", "on_the_relaxed_bare_face": "each element's outermost atom lies at a depth of 0.0 Å for Sn and 1.1 Å for O", "note": "The lattice lengths are the unstrained crystal's, and the bare levels the strained film's.", "hse06_gap_eV": 0.24, "r2scan_rvv10_gap_without_spin_orbit_coupling_eV": -0.01, "spin_orbit_coupling_included": true, "bare_ionisation_energy_eV": 4.31, "bare_electron_affinity_eV": 4.07}, "fit": "6 cells of SnO(001) on 3 of PbTe(110), with [100] along [1-1-2], in 89.8 Å² and 180 atoms; the film is strained by +5.0% and −1.1% in the plane and −0.3% along its normal", "values": {"valence_offset_eV": 0.22, "conduction_offset_eV": 0.25, "work_of_separation_J_per_m2": 0.33, "shortest_distance_across_A": 3.43, "interface_dipole_eV": -0.19, "alignment": "a broken gap (type III), with the lower conduction edge in PbTe and the higher valence edge in SnO"}, "standard_errors": {}, "definitions": {"valence_offset_eV": "The film's valence edge less the substrate's.", "conduction_offset_eV": "The film's conduction edge less the substrate's.", "work_of_separation_J_per_m2": "The energy to part the interface into two relaxed slabs, with the film still strained.", "shortest_distance_across_A": "The shortest distance between an atom of the substrate and one of the film.", "interface_dipole_eV": "How far joining raises the film's levels against the substrate's, from where a common vacuum level puts them."}, "search": ["the learned potential PET-MAD, with D3's dispersion, relaxed 32 placings, and has a work of separation of 0.31 J/m² for this one", "PbTe ends, before relaxing and in one cell of its face, in PbTe, PbTe at 2.3 Å", "SnO ends, before relaxing and in one cell of its face, in Sn, O₂ at 1.2 Å, Sn at 2.3 Å"], "other_endings": [], "bonding": "shortest distance across 3.43 Å (Sn–Pb, the film's atom first); contacts within 1.17 times their covalent radii and 0.7 Å of both atoms' shortest: none", "structure": {"cell_A": [[4.602, 6.508, 0.0], [-9.203, 6.508, 0.0], [0.0, 0.0, 60.48]], "symbols": "Pb Te Pb Te Pb Te Pb Te Pb Te Pb Te Pb Te Pb Te Pb Te Pb Te Pb Te Pb Te Pb Te Pb Te Pb Te Pb Te Pb Te Pb Te Pb Te Pb Te Pb Te Pb Te Pb Te Pb Te Pb Te Pb Te Pb Te Pb Te Pb Te Pb Te Sn O O Sn Sn O O Sn Sn O O Sn Sn O O Sn Sn O O Sn Sn O O Sn Sn O O Sn Sn O O Sn Sn O O Sn Sn O O Sn Sn O O Sn Sn O O Sn Sn O O Sn Sn O O Sn Sn O O Sn Sn O O Sn Sn O O Sn Sn O O Sn Sn O O Sn Sn O O Sn Sn O O Sn Sn O O Sn Sn O O Sn Sn O O Sn Sn O O Sn Sn O O Sn Sn O O Sn Sn O O Sn Sn O O Sn Sn O O Sn", "substrate_atoms": 60, "positions_from_the_learned_potential_A": [[-2.3, 9.92, 7.63], [-6.9, 6.44, 7.45], [-4.6, 6.51, 9.56], [-4.6, 9.74, 9.68], [-2.3, 9.76, 12.09], [-6.9, 6.51, 12.09], [-4.6, 13.02, 14.39], [-4.6, 9.76, 14.39], [-2.3, 9.76, 16.69], [-2.3, 6.51, 16.69], [-4.6, 6.51, 18.99], [-4.6, 9.76, 18.99], [-2.3, 9.76, 21.29], [-6.9, 6.51, 21.29], [-4.6, 6.51, 23.59], [-4.6, 9.76, 23.59], [-2.3, 9.77, 26.12], [-2.26, 6.49, 26.05], [-4.61, 6.63, 28.12], [-4.59, 9.72, 28.26], [2.3, 3.42, 7.63], [2.3, 6.44, 7.45], [-4.6, 13.01, 9.56], [-0.0, 3.23, 9.68], [-6.9, 9.76, 12.09], [2.3, 6.51, 12.09], [0.0, 6.51, 14.39], [0.0, 3.25, 14.39], [-6.9, 9.76, 16.69], [-6.9, 6.51, 16.69], [0.0, 0.0, 18.99], [-0.0, 3.25, 18.99], [-6.9, 9.76, 21.29], [2.3, 6.51, 21.29], [0.0, 0.0, 23.59], [0.0, 3.25, 23.59], [-6.9, 9.73, 26.15], [-6.9, 6.48, 25.88], [0.03, 0.06, 28.05], [-0.02, 3.15, 28.2], [-2.3, 3.42, 7.63], [-2.3, 6.44, 7.45], [-0.0, 6.51, 9.56], [-0.0, 9.74, 9.68], [-2.3, 3.25, 12.09], [-2.3, 6.51, 12.09], [-4.6, 6.51, 14.39], [-0.0, 9.76, 14.39], [-2.3, 3.25, 16.69], [2.3, 6.51, 16.69], [-0.0, 6.51, 18.99], [-4.6, 3.25, 18.99], [-2.3, 3.25, 21.29], [-2.3, 6.51, 21.29], [-0.0, 6.51, 23.59], [-0.0, 9.76, 23.59], [-2.29, 3.25, 26.1], [2.27, 6.46, 26.01], [0.04, 6.65, 28.2], [-4.58, 3.25, 28.17], [1.59, 5.41, 53.03], [0.05, 6.5, 51.84], [2.74, 7.04, 51.95], [1.2, 8.12, 50.77], [1.58, 5.4, 48.11], [0.05, 6.49, 46.93], [2.73, 7.03, 47.03], [1.2, 8.11, 45.85], [1.58, 5.4, 43.35], [0.05, 6.49, 42.18], [2.73, 7.03, 42.27], [1.2, 8.11, 41.09], [1.58, 5.4, 38.59], [0.05, 6.49, 37.42], [2.73, 7.03, 37.51], [1.2, 8.11, 36.34], [1.56, 5.38, 33.66], [0.05, 6.5, 32.51], [2.75, 7.03, 32.66], [1.23, 8.08, 31.4], [-4.55, 9.75, 53.03], [-6.09, 10.84, 51.84], [-3.4, 11.38, 51.95], [-4.93, 12.46, 50.77], [-4.55, 9.74, 48.11], [-6.09, 10.82, 46.93], [-3.4, 11.37, 47.03], [-4.94, 12.45, 45.85], [-4.55, 9.74, 43.35], [-6.09, 10.82, 42.18], [-3.4, 11.37, 42.27], [-4.94, 12.45, 41.09], [-4.55, 9.74, 38.59], [-6.09, 10.82, 37.42], [-3.4, 11.37, 37.51], [-4.94, 12.45, 36.34], [-4.55, 9.76, 33.67], [-6.09, 10.83, 32.47], [-3.43, 11.41, 32.62], [-4.94, 12.48, 31.49], [-1.48, 7.58, 53.03], [-3.02, 8.67, 51.84], [-0.33, 9.21, 51.95], [-1.86, 10.29, 50.77], [-1.48, 7.57, 48.11], [-3.02, 8.66, 46.93], [-0.33, 9.2, 47.03], [-1.87, 10.28, 45.85], [-1.48, 7.57, 43.35], [-3.02, 8.66, 42.18], [-0.33, 9.2, 42.27], [-1.87, 10.28, 41.09], [-1.48, 7.57, 38.59], [-3.02, 8.66, 37.42], [-0.33, 9.2, 37.51], [-1.87, 10.28, 36.34], [-1.46, 7.62, 33.66], [-3.02, 8.68, 32.47], [-0.33, 9.19, 32.48], [-1.9, 10.32, 31.35], [-0.72, 2.16, 53.03], [-2.25, 3.24, 51.84], [0.43, 3.78, 51.95], [-1.1, 4.87, 50.77], [-0.72, 2.15, 48.11], [-2.25, 3.23, 46.93], [0.43, 3.78, 47.03], [-1.1, 4.86, 45.85], [-0.72, 2.15, 43.35], [-2.25, 3.23, 42.18], [0.43, 3.78, 42.27], [-1.1, 4.86, 41.09], [-0.72, 2.15, 38.59], [-2.25, 3.23, 37.42], [0.43, 3.78, 37.51], [-1.1, 4.86, 36.34], [-0.7, 2.21, 33.65], [-2.26, 3.24, 32.4], [0.41, 3.8, 32.49], [-1.13, 4.91, 31.39], [-6.85, 6.5, 53.03], [-8.39, 7.58, 51.84], [-5.7, 8.12, 51.95], [-7.23, 9.21, 50.77], [-6.85, 6.49, 48.11], [-8.39, 7.57, 46.93], [-5.7, 8.11, 47.03], [-7.24, 9.2, 45.85], [-6.85, 6.49, 43.35], [-8.39, 7.57, 42.18], [-5.7, 8.11, 42.27], [-7.24, 9.2, 41.09], [-6.85, 6.49, 38.59], [-8.39, 7.57, 37.42], [-5.7, 8.11, 37.51], [-7.24, 9.2, 36.34], [-6.85, 6.5, 33.69], [-8.38, 7.6, 32.51], [-5.67, 8.1, 32.62], [-7.21, 9.19, 31.36], [-3.78, 4.33, 53.03], [-5.32, 5.41, 51.84], [-2.63, 5.95, 51.95], [-4.17, 7.04, 50.77], [-3.79, 4.32, 48.11], [-5.32, 5.4, 46.93], [-2.64, 5.94, 47.03], [-4.17, 7.03, 45.85], [-3.79, 4.32, 43.35], [-5.32, 5.4, 42.18], [-2.64, 5.94, 42.27], [-4.17, 7.03, 41.09], [-3.79, 4.32, 38.59], [-5.32, 5.4, 37.42], [-2.64, 5.94, 37.51], [-4.17, 7.03, 36.34], [-3.8, 4.28, 33.64], [-5.33, 5.4, 32.5], [-2.65, 5.97, 32.66], [-4.16, 7.03, 31.5]], "relaxed_positions_A": [[-2.3, 9.92, 7.63], [-6.9, 6.44, 7.45], [-4.6, 6.51, 9.56], [-4.6, 9.74, 9.68], [-2.3, 9.76, 12.09], [-6.9, 6.51, 12.09], [-4.6, 13.02, 14.39], [-4.6, 9.76, 14.39], [-2.3, 9.76, 16.69], [-2.3, 6.51, 16.69], [-4.6, 6.51, 18.99], [-4.6, 9.76, 18.99], [-2.3, 9.76, 21.29], [-6.9, 6.51, 21.29], [-4.6, 6.51, 23.59], [-4.6, 9.76, 23.59], [-2.31, 9.78, 26.08], [-2.25, 6.49, 26.05], [-4.59, 6.65, 28.08], [-4.59, 9.73, 28.28], [2.3, 3.42, 7.63], [2.3, 6.44, 7.45], [-4.6, 13.01, 9.56], [-0.0, 3.23, 9.68], [-6.9, 9.76, 12.09], [2.3, 6.51, 12.09], [0.0, 6.51, 14.39], [0.0, 3.25, 14.39], [-6.9, 9.76, 16.69], [-6.9, 6.51, 16.69], [0.0, 0.0, 18.99], [0.0, 3.25, 18.99], [-6.9, 9.76, 21.29], [2.3, 6.51, 21.29], [0.0, 0.0, 23.59], [0.0, 3.25, 23.59], [-6.9, 9.74, 26.12], [-6.89, 6.48, 25.92], [0.01, 0.08, 28.03], [-0.03, 3.17, 28.21], [-2.3, 3.42, 7.63], [-2.3, 6.44, 7.45], [-0.0, 6.51, 9.56], [-0.0, 9.74, 9.68], [-2.3, 3.25, 12.09], [-2.3, 6.51, 12.09], [-4.6, 6.51, 14.39], [0.0, 9.76, 14.39], [-2.3, 3.25, 16.69], [2.3, 6.51, 16.69], [0.0, 6.51, 18.99], [-4.6, 3.25, 18.99], [-2.3, 3.25, 21.29], [-2.3, 6.51, 21.29], [0.0, 6.51, 23.59], [0.0, 9.76, 23.59], [-2.29, 3.25, 26.06], [2.26, 6.46, 26.02], [0.03, 6.68, 28.15], [-4.58, 3.26, 28.17], [1.58, 5.43, 52.84], [0.05, 6.51, 51.65], [2.73, 7.05, 51.76], [1.2, 8.14, 50.58], [1.58, 5.42, 47.92], [0.05, 6.5, 46.74], [2.73, 7.04, 46.84], [1.2, 8.13, 45.66], [1.58, 5.42, 43.16], [0.05, 6.5, 41.99], [2.73, 7.04, 42.08], [1.2, 8.13, 40.9], [1.58, 5.42, 38.4], [0.05, 6.5, 37.23], [2.73, 7.04, 37.32], [1.2, 8.13, 36.15], [1.56, 5.38, 33.62], [0.05, 6.5, 32.49], [2.75, 7.03, 32.62], [1.22, 8.08, 31.36], [-4.55, 9.76, 52.84], [-6.09, 10.85, 51.65], [-3.4, 11.39, 51.76], [-4.94, 12.48, 50.58], [-4.56, 9.75, 47.92], [-6.09, 10.84, 46.74], [-3.4, 11.38, 46.84], [-4.94, 12.47, 45.66], [-4.56, 9.75, 43.16], [-6.09, 10.84, 41.99], [-3.4, 11.38, 42.08], [-4.94, 12.47, 40.9], [-4.56, 9.75, 38.4], [-6.09, 10.84, 37.23], [-3.4, 11.38, 37.32], [-4.94, 12.47, 36.15], [-4.56, 9.75, 33.63], [-6.09, 10.83, 32.43], [-3.44, 11.41, 32.59], [-4.94, 12.48, 31.45], [-1.49, 7.6, 52.84], [-3.02, 8.68, 51.65], [-0.34, 9.22, 51.76], [-1.87, 10.31, 50.58], [-1.49, 7.59, 47.92], [-3.02, 8.67, 46.74], [-0.34, 9.21, 46.84], [-1.87, 10.3, 45.66], [-1.49, 7.59, 43.16], [-3.02, 8.67, 41.99], [-0.34, 9.21, 42.08], [-1.87, 10.3, 40.9], [-1.49, 7.59, 38.4], [-3.02, 8.67, 37.23], [-0.34, 9.21, 37.32], [-1.87, 10.3, 36.15], [-1.47, 7.62, 33.62], [-3.02, 8.68, 32.43], [-0.33, 9.19, 32.45], [-1.9, 10.32, 31.31], [-0.72, 2.17, 52.84], [-2.25, 3.26, 51.65], [0.43, 3.8, 51.76], [-1.1, 4.88, 50.58], [-0.72, 2.16, 47.92], [-2.25, 3.25, 46.74], [0.43, 3.79, 46.84], [-1.1, 4.87, 45.66], [-0.72, 2.16, 43.16], [-2.25, 3.25, 41.99], [0.43, 3.79, 42.08], [-1.1, 4.87, 40.9], [-0.72, 2.16, 38.4], [-2.25, 3.25, 37.23], [0.43, 3.79, 37.32], [-1.1, 4.87, 36.15], [-0.71, 2.2, 33.6], [-2.26, 3.24, 32.37], [0.41, 3.81, 32.46], [-1.13, 4.91, 31.34], [-6.85, 6.51, 52.84], [-8.39, 7.59, 51.65], [-5.7, 8.14, 51.76], [-7.24, 9.22, 50.58], [-6.86, 6.5, 47.92], [-8.39, 7.58, 46.74], [-5.71, 8.13, 46.84], [-7.24, 9.21, 45.66], [-6.86, 6.5, 43.16], [-8.39, 7.58, 41.99], [-5.71, 8.13, 42.08], [-7.24, 9.21, 40.9], [-6.86, 6.5, 38.4], [-8.39, 7.58, 37.23], [-5.71, 8.13, 37.32], [-7.24, 9.21, 36.15], [-6.86, 6.5, 33.66], [-8.38, 7.6, 32.48], [-5.67, 8.09, 32.58], [-7.21, 9.19, 31.31], [-3.79, 4.34, 52.84], [-5.32, 5.43, 51.65], [-2.64, 5.97, 51.76], [-4.17, 7.05, 50.58], [-3.79, 4.33, 47.92], [-5.32, 5.41, 46.74], [-2.64, 5.96, 46.84], [-4.17, 7.04, 45.66], [-3.79, 4.33, 43.16], [-5.32, 5.41, 41.99], [-2.64, 5.96, 42.08], [-4.17, 7.04, 40.9], [-3.79, 4.33, 38.4], [-5.32, 5.41, 37.23], [-2.64, 5.96, 37.32], [-4.17, 7.04, 36.15], [-3.8, 4.29, 33.6], [-5.33, 5.41, 32.47], [-2.66, 5.97, 32.61], [-4.16, 7.03, 31.45]], "largest_force_eV_per_A": 0.061}, "notes_on_the_results": {"warnings": ["Spin–orbit coupling may close or invert PbTe's gap, so its edges may be out by a few tenths of an eV.", "r²SCAN all but closes SnO's gap, so its edges are less sure.", "The gap is broken only by edges that were corrected afterwards, with no charge allowed to follow.", "The comparison with measurements had no search of the whole zone, and took every spin–orbit shift from r²SCAN, so it doesn't test how the edges of PbTe and SnO are found here."]}, "run_times": ["structure search with the learned potential PET-MAD and D3 (180 atoms): 415 s on 16 vCPUs (AMD EPYC).", "r²SCAN+rVV10 potentials and edges of a bulk crystal in our DFT code, 2 runs (2 to 4 atoms): 7 to 8 s each on 16 vCPUs (Intel Xeon).", "HSE06 band edges of a bulk crystal in our DFT code, 2 runs (2 to 4 atoms): 7 to 8 s each on 16 vCPUs (AMD EPYC).", "r²SCAN+rVV10 relaxation of a slab in our DFT code, 3 runs (60 to 180 atoms): 29 to 865 s each on 16 vCPUs (Intel Xeon).", "r²SCAN+rVV10 single point of a slab in our DFT code, 3 runs (60 to 180 atoms): 129 to 1,295 s each on 16 vCPUs (Intel Xeon).", "HSE06 band edges of PbTe, at listed points and over the zone, in our DFT code (2 atoms): 8 s on 16 vCPUs (AMD EPYC).", "HSE06 band edges of PbTe over the zone, without and with spin–orbit coupling, each started from r²SCAN, in our DFT code (2 atoms): 23 s on 16 vCPUs (Intel Xeon).", "HSE06 band edges of SnO, at listed points and over the zone, in our DFT code (4 atoms): 9 s on 16 vCPUs (AMD EPYC).", "HSE06 band edges of SnO over the zone, without and with spin–orbit coupling, each started from r²SCAN, in our DFT code (4 atoms): 87 s on 16 vCPUs (Intel Xeon)."]}